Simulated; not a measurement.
{"series": "Thermal ALD from RhF6 and AlH3(N(CH3)3)", "what_changes": "the film or its face", "about": "These values are gathered from the members' own records, and the series may have further members that aren't given here. A pair of members is compared in the methods that have both. The methods disagree on it if two put it in opposite orders, each by more than any stated margin, and it's otherwise too close to tell if one is within that margin. Signs are counted likewise. A percentage is null where the mean size is within the margin. Agreement between methods doesn't show that they're right.", "quantities": [{"quantity": "the width of the film's window of self-limited growth up to 400 °C, in K (25 for each temperature in it)", "methods_and_checks": ["Our own mean-field simulations of thermal ALD on one face of the film, every 25 °C from 50 to 650 °C, with rate constants from plane-wave DFT: rev-vdW-DF2's structures and vibrations, and each functional's single points. Doses are 10 Pa of the precursor for 2 s and 100 Pa of each co-reactant for 10 s. optB88-vdW is close kin to rev-vdW-DF2, and RPBE has no dispersion, which can give a molecule a false barrier to landing. The model has only the film's own surface and buries free carbon only where a quantity says so, so it can miss the decomposition that ends a real window. It assumes that by-products never return, so that an uphill cycle can run, that a dose of Si or B limits itself, and that just one layer of a compound film can react in a cycle, and mixes freely. It also assumes that H and a co-reactant's own species don't crowd the precursor's, though in DFT's layers they do. Many windows rest on that, so a note gives rev-vdW-DF2's value with shared crowding where it differs. Each cycle has its own list of steps, whose choice can change a carbon-bearing precursor's growth hundreds of times, and decide whether there is any. A full layer can jam, since a step's products need their whole size in it, which can give a false lack of growth. Growth can be very sensitive to those sizes: making one residue 7% smaller cut one cycle's a hundredfold, and giving fragments that differ only in H their own sizes, in place of one, moved some onsets by over 200 K, in several functionals alike. Growth counts as the film's where it's near its composition, the precursor doesn't go on depositing with its residues, and no one foreign solid stays favoured, with over one atom a nm² of its foreign elements on the face, through all the doses (in unlimited growth, the precursor's) of the last cycle, or of most of the last ones where they swing. One usually is after some dose, so a real film may be impure. Growth doesn't count as self-limited where a longer dose of the precursor, or of a co-reactant with Al or Zn, was found to raise the deposit steeply, to several layers. All four functionals put every checked deposition from a halide, a carbonyl or RuO4 too far uphill, by about half of its enthalpy's mean size, so a lack of growth, or etching, may be false even where they agree. This model missed our pass mark against published processes (70% of each outcome right, and temperatures within 50 K, better than guessing their median and 75% in order). So did an earlier version, whose cases guided its changes. It ran at its own doses, on flat faces, and is fitted to no case, but wasn't built blind to any. Growth counted, self-limited or not, at any temperature that the paper tried, unless one foreign solid stayed favoured. The figures are rev-vdW-DF2's. Its new cases are too few for a pass. Of 6 processes that grew the metal, it grew it in 3, but all of those are just old cases with one more dose. In 6 that grew an oxide or a nitride, it grew no metal, but nothing else either. For 7 precursors, its temperatures of decomposition were a mean 219 K from the published ones (42% of the absolute temperature; +162 K with its sign), or 120 K (23%; +40 K) if their carbon can become graphite, against 85 K for guessing their median. Many of the published ones are only upper bounds, and one is disputed. On the old cases, which are no test of the changes, it grew the metal in 19 of the 24 that did (RPBE in 4, and rev-vdW-DF2 in 2 if every adsorbate crowds every other), and wrongly in 3 of the 11 that didn't. It was off by 78 K (16%; +58 K) in 18 lowest reported temperatures of growth, against 47 K for guessing, and by 267 K (50%; +255 K) in 8 of decomposition, or 126 K (24%; +37 K) with graphite, against 86 K. Temperatures outside 50 to 650 °C count as those ends, and without graphite 9 of the 15 precursors didn't decompose below 650 °C. Most of the processes that grew the metal burn the ligands of Ru, Rh or Ir, and none confirms the model's growth from a chloride, or of a silicide or an aluminide. The model also missed our pass mark on published processes for Co, Cu, Ni, Pt, W and four nitrides, with no silicide or aluminide among them. They were listed beforehand, but the model was then changed after runs on closely related cycles, and a few weren't calculated. In rev-vdW-DF2 it grew the metal in 13 of 15 that did (7 if every adsorbate crowds every other, and 4 in RPBE), though two of those were only a Cu precursor's own decomposition. The count stayed at 13 until more of nitrogen's steps were added, which made it 14, but that came after these results had been seen, so the gain is no test. It grew the metal in just 2 of 12 more that had been set aside as poorer tests. It grew a conducting nitride in 2 of 10 that did, and only from 450 °C. Of 28 that gave an oxide, another nitride or nothing, it wrongly grew the conductor in 11 (4 with that crowding), and nothing in 14. With O₂ or O₃ as the only co-reactant, all 12 processes of Co, Cu, Ni and W really gave oxides, but it gave the metal in 7. It was off by a mean 122 K (23% of the absolute temperature; +89 K with its sign) in 11 lowest reported temperatures of growth, most of all on the nitrides, against 79 K for guessing their median. In 11 temperatures of decomposition, many only bounds and none on Cu or Ni, it was off by 264 K (51%; +264 K), or 135 K (26%; +84 K) with graphite, against 66 K. Those figures count as 650 °C the 2 that didn't grow below that, and the 7 that didn't decompose (1 with graphite)."], "members": [{"member": "Rh(111)", "note": "No calculated solid limits how fast AlHF2 can leave, so that volatility is assumed. AlF or AlF3 or RhF4 or RhF5 leaves as fast as its vapour pressure in the model allows at 100, 275 and 350 to 475 °C in rev-vdW-DF2; 150, 425 and 500 to 650 °C in r²SCAN+rVV10; 150, 250, 350 and 400 to 550 °C in optB88-vdW; 175 to 250 °C in RPBE. That rate is an upper bound, and the pressure can be several powers of ten off, so any etching, onset or end of growth there is unsure. At 175 to 225 °C in RPBE the cycles don't settle, but swing, and their mean is given. Such swings need the model's uniform layer, and may not be real. Near or below the simulated amounts of F*, DFT's layers rebuild the face or react, so their saturation is unsure, and a real face may go on reacting.", "rev-vdW-DF2": 0.0, "r²SCAN+rVV10": 0.0, "optB88-vdW": 0.0, "RPBE": 0.0}, {"member": "RhAl(110)", "note": "No calculated solid limits how fast AlHF2 can leave, so that volatility is assumed. AlF or AlF3 or RhF5 leaves as fast as its vapour pressure in the model allows at 275 and 375 to 500 °C in rev-vdW-DF2; 500 to 650 °C in r²SCAN+rVV10; 125, 250 and 400 to 550 °C in optB88-vdW; 150 to 225 °C in RPBE. That rate is an upper bound, and the pressure can be several powers of ten off, so any etching, onset or end of growth there is unsure. At 175 °C in RPBE the cycles don't settle, but swing, and their mean is given. Such swings need the model's uniform layer, and may not be real. In rev-vdW-DF2 at 375 to 400 °C a dose converts or removes nearly all of the main solid in the one layer within reach, so with a deeper reach it might go on. Near or below the simulated amounts of AlF* and F*, DFT's layers rebuild the face or react, so their saturation is unsure, and a real face may go on reacting.", "rev-vdW-DF2": 0.0, "r²SCAN+rVV10": 0.0, "optB88-vdW": 0.0, "RPBE": 0.0}], "agreement": {"margin": 25.0, "all methods but RPBE": {"on_each_member's_sign": {"agree": 0, "disagree": 0, "too_close_to_tell": 2}, "on_each_pair's_order": {"agree": 0, "disagree": 0, "too_close_to_tell": 1}}, "all methods": {"on_each_member's_sign": {"agree": 0, "disagree": 0, "too_close_to_tell": 2}, "on_each_pair's_order": {"agree": 0, "disagree": 0, "too_close_to_tell": 1}}, "r²SCAN+rVV10 against rev-vdW-DF2": {"on_each_member's_sign": {"agree": 0, "disagree": 0, "too_close_to_tell": 2}, "on_each_pair's_order": {"agree": 0, "disagree": 0, "too_close_to_tell": 1}, "mean_difference": 0.0, "mean_absolute_difference_as_percent_of_the_mean_size": null, "mean_absolute_difference_in_changes_between_members_as_percent_of_their_mean_size": null}, "optB88-vdW against rev-vdW-DF2": {"on_each_member's_sign": {"agree": 0, "disagree": 0, "too_close_to_tell": 2}, "on_each_pair's_order": {"agree": 0, "disagree": 0, "too_close_to_tell": 1}, "mean_difference": 0.0, "mean_absolute_difference_as_percent_of_the_mean_size": null, "mean_absolute_difference_in_changes_between_members_as_percent_of_their_mean_size": null}, "RPBE against rev-vdW-DF2": {"on_each_member's_sign": {"agree": 0, "disagree": 0, "too_close_to_tell": 2}, "on_each_pair's_order": {"agree": 0, "disagree": 0, "too_close_to_tell": 1}, "mean_difference": 0.0, "mean_absolute_difference_as_percent_of_the_mean_size": null, "mean_absolute_difference_in_changes_between_members_as_percent_of_their_mean_size": null}}}]}